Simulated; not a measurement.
{"formula": "Hf2MnNi3", "space_group": "P6_3/mmc", "property": "Bader charges", "method": {"name": "r²SCAN, with Bader's analysis of the density", "program": "our DFT code", "known_error": "In our tests on over 100 crystals, our DFT code's and VASP's mean charges of an element differed by 0.01 e in the median, and by about 0.3 e at most, in perchlorates, where our DFT code's match a calculation with all the electrons."}, "notes": ["A Bader charge is not an oxidation state: in a salt it's usually smaller, and in an alloy it also counts how the atoms share the space.", "Our own script averages the atoms' charges, and gives any maximum of the density on a bond between two like atoms of a non-metal or metalloid to those atoms.", "Electrons between the atoms, as in an electride, count as an atom's unless the density has a maximum there.", "The values leave out spin–orbit coupling.", "The remaining notes are on the crystal's structure and ground state.", "r²SCAN can give a metal moments that are too large, or that the real one lacks, and can choose the wrong order."], "values": {"mean_charges_e": {"Hf": 1.37, "Mn": -0.03, "Ni": -0.9}, "mean_basin_volumes_Å3": {"Hf": 14.2, "Mn": 12.9, "Ni": 14.4}}, "structure": {"cell": {"a": 4.952, "c": 7.954}, "sites": [["Hf", "4f", "1/3", "2/3", 0.0621], ["Mn", "2a", 0, 0, 0], ["Ni", "6h", 0.8308, 0.6616, 0.25]], "relaxed_in": "r²SCAN", "starting_structure": "a guess, made by putting other elements into a structure that a learned potential had relaxed, and scaling its cell"}, "ground_state": {"method": "r²SCAN", "program": "our DFT code", "energy_above_hull_meV_per_atom": 35, "magnetic_order": "antiferromagnetic"}, "run_times": {"this_property": ["Our DFT code, r²SCAN single point with Bader charges (24 atoms, 350 k-points, spin-polarised): 82 s on 16 vCPUs (AMD EPYC)."]}}